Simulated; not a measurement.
{"formula": "BaMn2C2", "space_group": "I4/mmm", "property": "Bader charges", "method": {"name": "r²SCAN, with Bader's analysis of the density", "program": "our DFT code", "known_error": "In our tests on over 100 crystals, our DFT code's and VASP's mean charges of an element differed by 0.01 e in the median, and by about 0.3 e at most, in perchlorates, where our DFT code's match a calculation with all the electrons."}, "notes": ["A Bader charge is not an oxidation state: in a salt it's usually smaller, and in an alloy it also counts how the atoms share the space.", "Our own script averages the atoms' charges, and gives any maximum of the density on a bond between two like atoms of a non-metal or metalloid to those atoms.", "Electrons between the atoms, as in an electride, count as an atom's unless the density has a maximum there.", "The remaining notes are on the crystal's structure and ground state.", "r²SCAN can give a metal moments that are too large, or that the real one lacks, and can choose the wrong order."], "values": {"mean_charges_e": {"Ba": 1.26, "Mn": 0.94, "C": -1.58}, "mean_basin_volumes_Å3": {"Ba": 25.2, "Mn": 10.3, "C": 15.3}}, "structure": {"cell": {"a": 3.693, "c": 11.207}, "sites": [["Ba", "2a", 0, 0, 0], ["Mn", "4d", 0, 0.5, 0.25], ["C", "4e", 0, 0, 0.3189]], "relaxed_in": "r²SCAN", "starting_structure": "a guess, made by putting other elements into a structure that a learned potential had relaxed, and scaling its cell"}, "ground_state": {"method": "r²SCAN", "program": "our DFT code", "energy_above_hull_meV_per_atom": 43, "magnetic_order": "antiferromagnetic"}, "run_times": {"this_property": ["Our DFT code, r²SCAN single point with Bader charges (5 atoms, 1,200 k-points, spin-polarised): 51 s on 4 vCPUs (AMD EPYC)."]}}